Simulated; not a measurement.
{"series": "Selective deposition: HfCl₄ [hafnium tetrachloride] on a layer of BuPO₃H₂ [butylphosphonic acid] on each surface", "what_changes": "the surface", "about": "These values are gathered from the members' own records, and the series may have further members that aren't given here. A pair of members is compared in the methods that have both. The methods disagree on it if two put it in opposite orders, each by more than any stated margin, and it's otherwise too close to tell if one is within that margin. Signs are counted likewise. A percentage is null where the mean size is within the margin. Agreement between methods doesn't show that they're right.", "quantities": [{"quantity": "the whole precursor's adsorption energy on the full layer, in eV", "methods_and_checks": ["Plane-wave PAW DFT on slabs in the DFT code. Learned potentials proposed the structures, r²SCAN+rVV10 converged them, and any other method is a single point on those. Energies have no zero-point terms. Each member has the fastest of its searched reactions, by transition-state theory at 250 °C and 10 Pa, so the sort can change along the series. A product can fall back until its by-product leaves, or until a further step uses it up, which is assumed to take a second. An H atom that splits off an arriving molecule on a metal is assumed not to return. The layer is one packing in a small periodic cell, on an ideal slab, and a missing molecule repeats in every cell. A real layer has a range of gaps, and boundaries and dirt, and can spread aside to make room. A co-reactant can also change it, as by hydrolysing a silane's remaining ligands. So these numbers don't say whether a real film grows. No barrier in a layer has been checked against a measurement. Forty cases on layers were searched again, from another seed and with twice the effort. In r²SCAN+rVV10, 76 bound states moved by 0.06 eV on average (5% of the binding), and three were lower by 0.2 to 0.9 eV. 126 reactions' tops moved by 0.15 eV (13% of their mean distance from the gas's level): 12 were lower by 0.2 to 1.3 eV, and 14 higher by 0.2 to 1.0. So the fastest rate at 250 °C moved over a hundredfold on 17 of 75 faces. Both searches share their potentials and their rules for sites, and can miss the same path. These are calculated steps on ideal slabs, and no forecast of whether or where a film grows, even where the methods agree. A rule that we built on such steps called 22 of 50 published cases of selective deposition rightly (44%), where always saying “no selectivity” gets 25."], "members": [{"member": "Cu₂O(100) with 5.6 bridging OH per nm² (a model of copper's native oxide)", "r²SCAN+rVV10": -0.32, "rev-vdW-DF2": -0.27, "optB88-vdW": -0.42, "HSE06-D3(BJ)": -0.37}, {"member": "Si(100)-(2×1), with one H on each dimer atom", "note": "Our H-terminated Si(100) is taken to keep all its H, but a dimer's loss of H₂ costs only 2.2 eV on average in r²SCAN+rVV10. So a hot face has some bare dimers, whose reactions are left out, and can outweigh those that are given.", "rev-vdW-DF2": -0.37, "optB88-vdW": -0.57, "HSE06-D3(BJ)": -0.47, "ωB97M-V": -0.51}, {"member": "amorphous Al₂O₃ with 7.2 OH per nm²", "r²SCAN+rVV10": -0.41, "rev-vdW-DF2": -0.36, "optB88-vdW": -0.56, "HSE06-D3(BJ)": -0.49, "ωB97M-V": -0.47}, {"member": "amorphous HfO₂ with 6.7 OH per nm²", "note": "It binds more strongly beyond a barrier to its entry.", "r²SCAN+rVV10": -1.3, "rev-vdW-DF2": -0.95, "optB88-vdW": -1.25, "HSE06-D3(BJ)": -1.36, "ωB97M-V": -1.57}, {"member": "amorphous MoO₃ with 4.1 OH per nm² (a model of molybdenum's native oxide)", "r²SCAN+rVV10": -1.37, "optB88-vdW": -1.36, "HSE06-D3(BJ)": -1.34, "ωB97M-V": -1.69}, {"member": "amorphous SiO₂ with 4.1 OH per nm²", "r²SCAN+rVV10": -2.01, "rev-vdW-DF2": -1.62, "optB88-vdW": -1.96, "HSE06-D3(BJ)": -2.02, "ωB97M-V": -2.24}, {"member": "amorphous Ta₂O₅ with 4.7 OH per nm²", "r²SCAN+rVV10": -0.5, "optB88-vdW": -0.66, "HSE06-D3(BJ)": -0.58, "ωB97M-V": -0.57}, {"member": "amorphous TiO₂ with 4.1 OH per nm²", "r²SCAN+rVV10": -1.61, "rev-vdW-DF2": -1.29, "optB88-vdW": -1.57, "HSE06-D3(BJ)": -1.67, "ωB97M-V": -1.8}, {"member": "amorphous WO₃ with 4.1 OH per nm² (a model of tungsten's native oxide)", "r²SCAN+rVV10": -1.2, "rev-vdW-DF2": -0.96, "optB88-vdW": -1.23, "HSE06-D3(BJ)": -1.28, "ωB97M-V": -1.24}, {"member": "bare C54-TiSi₂(001)", "r²SCAN+rVV10": -1.36, "rev-vdW-DF2": -1.09, "optB88-vdW": -1.41}, {"member": "bare Co(0001)", "r²SCAN+rVV10": -0.35, "rev-vdW-DF2": -0.29, "optB88-vdW": -0.46}, {"member": "bare Cu(111)", "r²SCAN+rVV10": -0.32, "rev-vdW-DF2": -0.27}, {"member": "bare Pt(111)", "r²SCAN+rVV10": -0.97, "rev-vdW-DF2": -0.72, "optB88-vdW": -0.95}, {"member": "bare TiN(100)", "r²SCAN+rVV10": -0.32, "rev-vdW-DF2": -0.28}, {"member": "bare W(110)", "r²SCAN+rVV10": -0.45, "rev-vdW-DF2": -0.4, "optB88-vdW": -0.58}, {"member": "methylated amorphous SiO₂ (a model of SiOCH), with 2.8 Si–CH₃ and 1.4 OH per nm²", "r²SCAN+rVV10": -1.66, "rev-vdW-DF2": -1.43, "optB88-vdW": -1.65, "HSE06-D3(BJ)": -1.74, "ωB97M-V": -1.77}]}, {"quantity": "the energy of the fastest reaction's top on the full layer, from the reactants, in eV"}, {"quantity": "the whole precursor's adsorption energy on the layer with one molecule missing, in eV", "methods_and_checks": ["Plane-wave PAW DFT on slabs in the DFT code. Learned potentials proposed the structures, r²SCAN+rVV10 converged them, and any other method is a single point on those. Energies have no zero-point terms. Each member has the fastest of its searched reactions, by transition-state theory at 250 °C and 10 Pa, so the sort can change along the series. A product can fall back until its by-product leaves, or until a further step uses it up, which is assumed to take a second. An H atom that splits off an arriving molecule on a metal is assumed not to return. The layer is one packing in a small periodic cell, on an ideal slab, and a missing molecule repeats in every cell. A real layer has a range of gaps, and boundaries and dirt, and can spread aside to make room. A co-reactant can also change it, as by hydrolysing a silane's remaining ligands. So these numbers don't say whether a real film grows. No barrier in a layer has been checked against a measurement. Forty cases on layers were searched again, from another seed and with twice the effort. In r²SCAN+rVV10, 76 bound states moved by 0.06 eV on average (5% of the binding), and three were lower by 0.2 to 0.9 eV. 126 reactions' tops moved by 0.15 eV (13% of their mean distance from the gas's level): 12 were lower by 0.2 to 1.3 eV, and 14 higher by 0.2 to 1.0. So the fastest rate at 250 °C moved over a hundredfold on 17 of 75 faces. Both searches share their potentials and their rules for sites, and can miss the same path. These are calculated steps on ideal slabs, and no forecast of whether or where a film grows, even where the methods agree. A rule that we built on such steps called 22 of 50 published cases of selective deposition rightly (44%), where always saying “no selectivity” gets 25."], "members": [{"member": "Cu₂O(100) with 5.6 bridging OH per nm² (a model of copper's native oxide)", "r²SCAN+rVV10": -0.5, "rev-vdW-DF2": -0.44, "optB88-vdW": -0.69, "HSE06-D3(BJ)": -0.6}, {"member": "Si(100)-(2×1), with one H on each dimer atom", "note": "Our H-terminated Si(100) is taken to keep all its H, but a dimer's loss of H₂ costs only 2.2 eV on average in r²SCAN+rVV10. So a hot face has some bare dimers, whose reactions are left out, and can outweigh those that are given.", "r²SCAN+rVV10": -1.07, "rev-vdW-DF2": -0.81, "optB88-vdW": -1.16, "HSE06-D3(BJ)": -1.14, "ωB97M-V": -1.42}, {"member": "amorphous Al₂O₃ with 7.2 OH per nm²", "note": "It binds more strongly beyond a barrier to its entry.", "r²SCAN+rVV10": -0.86, "rev-vdW-DF2": -0.68, "optB88-vdW": -0.93, "HSE06-D3(BJ)": -0.85, "ωB97M-V": -0.97}, {"member": "amorphous HfO₂ with 6.7 OH per nm²", "r²SCAN+rVV10": -1.84, "rev-vdW-DF2": -1.52, "optB88-vdW": -1.82, "HSE06-D3(BJ)": -1.96, "ωB97M-V": -2.09}, {"member": "amorphous MoO₃ with 4.1 OH per nm² (a model of molybdenum's native oxide)", "r²SCAN+rVV10": -1.35, "rev-vdW-DF2": -0.98, "optB88-vdW": -1.34, "HSE06-D3(BJ)": -1.19}, {"member": "amorphous SiO₂ with 4.1 OH per nm²", "r²SCAN+rVV10": -2.31, "rev-vdW-DF2": -1.99, "optB88-vdW": -2.47, "HSE06-D3(BJ)": -2.4, "ωB97M-V": -2.63}, {"member": "amorphous Ta₂O₅ with 4.7 OH per nm²", "r²SCAN+rVV10": -1.67, "rev-vdW-DF2": -1.36, "optB88-vdW": -1.65, "HSE06-D3(BJ)": -1.74, "ωB97M-V": -1.9}, {"member": "amorphous TiO₂ with 4.1 OH per nm²", "note": "The full layer's own pose binds less well without the missing molecule.", "r²SCAN+rVV10": -1.36, "rev-vdW-DF2": -1.17, "optB88-vdW": -1.38, "HSE06-D3(BJ)": -1.44, "ωB97M-V": -1.46}, {"member": "amorphous WO₃ with 4.1 OH per nm² (a model of tungsten's native oxide)", "r²SCAN+rVV10": -1.17, "rev-vdW-DF2": -0.92, "optB88-vdW": -1.14, "HSE06-D3(BJ)": -1.27, "ωB97M-V": -1.24}, {"member": "bare C54-TiSi₂(001)", "r²SCAN+rVV10": -1.94, "rev-vdW-DF2": -1.69, "optB88-vdW": -2.01}, {"member": "bare Co(0001)", "r²SCAN+rVV10": -0.45, "rev-vdW-DF2": -0.49, "optB88-vdW": -0.73}, {"member": "bare Cu(111)", "r²SCAN+rVV10": -0.49, "rev-vdW-DF2": -0.41, "optB88-vdW": -0.65}, {"member": "bare Pt(111)", "r²SCAN+rVV10": -2.55, "rev-vdW-DF2": -2.0, "optB88-vdW": -2.34}, {"member": "bare TiN(100)", "r²SCAN+rVV10": -0.49, "rev-vdW-DF2": -0.38, "optB88-vdW": -0.62}, {"member": "bare W(110)", "r²SCAN+rVV10": -0.53, "optB88-vdW": -0.65}]}, {"quantity": "the energy of the fastest reaction's top on the layer with one molecule missing, from the reactants, in eV"}]}